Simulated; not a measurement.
{"series": "Adsorption of the β-diketones on W(110), with half a layer of O in threefold hollows (2×1)", "what_changes": "the end groups", "about": "These values are gathered from the members' own records, and the series may have further members that aren't given here. A pair of members is compared in the methods that have both. The methods disagree on it if two put it in opposite orders, each by more than any stated margin, and it's otherwise too close to tell if one is within that margin. Signs are counted likewise. A percentage is null where the mean size is within the margin. Agreement between methods doesn't show that they're right.", "quantities": [{"quantity": "adsorption energy, in eV", "methods_and_checks": ["Plane-wave PAW DFT, with one adsorbate in a periodic slab's cell. A learned potential proposed the poses, r²SCAN+rVV10 relaxed the best, and the other functionals took its lowest structure, which they relaxed again on metals and left as it was elsewhere, so another form may be lower in them. Each value is for the lowest structure found in which the adsorbate stays whole, counted from the clean slab and the free adsorbate, and is negative for binding. A member that reacted in every start, or in effect in its lowest structure, is missing. Reactions weren't searched for and no barrier was calculated, so a member with no remark on a lower product may be only metastable too. Members can also differ in their cell, as each one's coverage shows, and unlike surfaces in their slab's thickness and in how fully they're ended."], "members": [{"member": "Hacac", "note": "0.9 per nm²; O bonded to the surface's W at 2.09 Å; its class is unchecked against measurements", "r²SCAN+rVV10": -1.18, "rev-vdW-DF2": -0.86, "vdW-DF2": -0.28}, {"member": "Hhfac", "note": "0.9 per nm²; O bonded to the surface's W at 2.12 Å; its class is unchecked against measurements", "r²SCAN+rVV10": -1.69, "rev-vdW-DF2": -1.16, "vdW-DF2": -0.55}, {"member": "Hthd", "note": "0.6 per nm²; O bonded to the surface's W at 2.21 Å; its class is unchecked against measurements", "r²SCAN+rVV10": -1.22, "rev-vdW-DF2": -0.95, "vdW-DF2": -0.84}], "agreement": {"margin": 0.05, "all methods": {"on_each_member's_sign": {"agree": 3, "disagree": 0}, "on_each_pair's_order": {"agree": 1, "disagree": 1, "too_close_to_tell": 1}}, "rev-vdW-DF2 against r²SCAN+rVV10": {"on_each_member's_sign": {"agree": 3, "disagree": 0}, "on_each_pair's_order": {"agree": 2, "disagree": 0, "too_close_to_tell": 1}, "mean_difference": 0.373, "mean_absolute_difference_as_percent_of_the_mean_size": 27.4, "mean_absolute_difference_in_changes_between_members_as_percent_of_their_mean_size": 51.0}, "vdW-DF2 against r²SCAN+rVV10": {"on_each_member's_sign": {"agree": 3, "disagree": 0}, "on_each_pair's_order": {"agree": 1, "disagree": 1, "too_close_to_tell": 1}, "mean_difference": 0.807, "mean_absolute_difference_as_percent_of_the_mean_size": 59.2, "mean_absolute_difference_in_changes_between_members_as_percent_of_their_mean_size": 149.0}}}]}